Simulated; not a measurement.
{"series": "Pairs of Al on a site of Hf with a defect on a site of Hf in polar Hf0.5Zr0.5O2 with its cations ordered, at the charge +1", "what_changes": "the partner", "about": "These values are gathered from the members' own records, and the series may have further members that aren't given here. A pair of members is compared in the methods that have both. The methods disagree on it if two put it in opposite orders, each by more than any stated margin, and it's otherwise too close to tell if one is within that margin. Signs are counted likewise. A percentage is null where the mean size is within the margin. Agreement between methods doesn't show that they're right.", "quantities": [{"quantity": "the relaxation volume with the Fermi level tied to the conduction band's edge, in Å³", "methods_and_checks": ["Plane-wave PAW DFT, from supercells' stresses, with each method on its own lattice. Against measurements, and as a share of their mean size, HSE06 missed the volumes of 12 dopants in Si, Ge, GaAs and diamond by 20% on average, the pressure shifts of 16 levels in Si, Ge, GaAs and InP by 19%, and the traceless dipoles of 6 defects in Si and diamond by 26%, with every clear sign right. Most of those levels' shifts are largely the band's own. No other host was checked, and so no oxide or nitride."], "members": [{"member": "Ta on a site of Hf", "HSE06": -4.1, "DD-r²SCAN": -3.8, "r²SCAN": -3.9}, {"member": "W on a site of Hf", "HSE06": -5.7, "DD-r²SCAN": -5.9, "r²SCAN": -5.2}], "agreement": {"margin": 0.7, "all methods": {"on_each_member's_sign": {"agree": 2, "disagree": 0}, "on_each_pair's_order": {"agree": 1, "disagree": 0}}, "DD-r²SCAN against HSE06": {"on_each_member's_sign": {"agree": 2, "disagree": 0}, "on_each_pair's_order": {"agree": 1, "disagree": 0}, "mean_difference": 0.05, "mean_absolute_difference_as_percent_of_the_mean_size": 5.1, "mean_absolute_difference_in_changes_between_members_as_percent_of_their_mean_size": 31.2}, "r²SCAN against HSE06": {"on_each_member's_sign": {"agree": 2, "disagree": 0}, "on_each_pair's_order": {"agree": 1, "disagree": 0}, "mean_difference": 0.35, "mean_absolute_difference_as_percent_of_the_mean_size": 7.1, "mean_absolute_difference_in_changes_between_members_as_percent_of_their_mean_size": 18.8}}}]}